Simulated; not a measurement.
{"series": "Light impurities in V₂AlC, at V vacancies", "what_changes": "the guest", "about": "These values are gathered from the members' own records, and the series may have further members that aren't given here. A pair of members is compared in the methods that have both. The methods disagree on it if two put it in opposite orders, each by more than any stated margin, and it's otherwise too close to tell if one is within that margin. Signs are counted likewise. A percentage is null where the mean size is within the margin. Agreement between methods doesn't show that they're right.", "quantities": [{"quantity": "the static solution energy from the guest's element, with the removed atom going to its own pure element, in eV", "methods_and_checks": ["Calculated in VASP, in an ideal crystal, at r²SCAN's structures, which began from learned potentials' searches. The other methods are single points. We found no sound measurement for this sort of guest and host, so these values are unchecked."], "members": [{"member": "H", "note": "The guest's element is taken as H₂ gas. That vacancy isn't a plain one: with the guest a host atom takes another element's site.", "r²SCAN": 3.41, "r²SCAN+rVV10": 3.47, "PBEsol": 3.3, "RPBE": 3.32}, {"member": "B", "note": "The guest's element is taken as α-rhombohedral B.", "r²SCAN": 3.75, "r²SCAN+rVV10": 3.79, "PBEsol": 3.58, "RPBE": 3.46}, {"member": "N", "note": "The guest's element is taken as N₂ gas.", "r²SCAN": 2.86, "r²SCAN+rVV10": 2.84, "PBEsol": 3.01, "RPBE": 3.18}, {"member": "O", "note": "The guest's element is taken as O₂ gas.", "r²SCAN": 0.03, "r²SCAN+rVV10": 0.04, "PBEsol": 0.42, "RPBE": 0.44}, {"member": "F", "note": "The guest's element is taken as F₂ gas. That vacancy isn't a plain one: with the guest a host atom takes another element's site.", "r²SCAN": 0.46, "r²SCAN+rVV10": 0.47, "PBEsol": 0.72, "RPBE": 0.79}, {"member": "Cl", "note": "The guest's element is taken as Cl₂ gas. That vacancy isn't a plain one: with the guest a host atom takes another element's site.", "r²SCAN": 3.46, "r²SCAN+rVV10": 3.33, "PBEsol": 3.04, "RPBE": 3.49}], "agreement": {"margin": 0.03, "all methods": {"on_each_member's_sign": {"agree": 5, "disagree": 0, "too_close_to_tell": 1}, "on_each_pair's_order": {"agree": 12, "disagree": 1, "too_close_to_tell": 2}}, "r²SCAN+rVV10 against r²SCAN": {"on_each_member's_sign": {"agree": 5, "disagree": 0, "too_close_to_tell": 1}, "on_each_pair's_order": {"agree": 14, "disagree": 1}, "mean_difference": -0.005, "mean_absolute_difference_as_percent_of_the_mean_size": 1.9, "mean_absolute_difference_in_changes_between_members_as_percent_of_their_mean_size": 4.0}, "PBEsol against r²SCAN": {"on_each_member's_sign": {"agree": 5, "disagree": 0, "too_close_to_tell": 1}, "on_each_pair's_order": {"agree": 13, "disagree": 1, "too_close_to_tell": 1}, "mean_difference": 0.0167, "mean_absolute_difference_as_percent_of_the_mean_size": 10.7, "mean_absolute_difference_in_changes_between_members_as_percent_of_their_mean_size": 19.9}, "RPBE against r²SCAN": {"on_each_member's_sign": {"agree": 5, "disagree": 0, "too_close_to_tell": 1}, "on_each_pair's_order": {"agree": 14, "disagree": 0, "too_close_to_tell": 1}, "mean_difference": 0.118, "mean_absolute_difference_as_percent_of_the_mean_size": 10.5, "mean_absolute_difference_in_changes_between_members_as_percent_of_their_mean_size": 17.9}}}, {"quantity": "the static binding energy of an interstitial guest to the vacancy, positive where they attract, in eV", "methods_and_checks": ["Calculated in VASP, in an ideal crystal, at r²SCAN's structures, which began from learned potentials' searches. The other methods are single points. We found no sound measurement for this sort of guest and host, so these values are unchecked."], "members": [{"member": "H", "note": "That vacancy isn't a plain one: with the guest a host atom takes another element's site.", "r²SCAN": 0.64, "r²SCAN+rVV10": 0.63, "PBEsol": 0.75, "RPBE": 0.66}, {"member": "B", "r²SCAN": 1.84, "r²SCAN+rVV10": 1.88, "PBEsol": 2.19, "RPBE": 1.87}, {"member": "N", "r²SCAN": 0.12, "r²SCAN+rVV10": 0.12, "PBEsol": 0.14, "RPBE": 0.13}, {"member": "O", "r²SCAN": 0.4, "r²SCAN+rVV10": 0.38, "PBEsol": 0.38, "RPBE": 0.48}, {"member": "F", "note": "That vacancy isn't a plain one: with the guest a host atom takes another element's site.", "r²SCAN": 1.31, "r²SCAN+rVV10": 1.32, "PBEsol": 1.48, "RPBE": 1.35}, {"member": "Cl", "note": "That vacancy isn't a plain one: with the guest a host atom takes another element's site.", "r²SCAN": 3.54, "r²SCAN+rVV10": 3.62, "PBEsol": 3.92, "RPBE": 3.49}], "agreement": {"margin": 0.03, "all methods": {"on_each_member's_sign": {"agree": 6, "disagree": 0}, "on_each_pair's_order": {"agree": 15, "disagree": 0}}, "r²SCAN+rVV10 against r²SCAN": {"on_each_member's_sign": {"agree": 6, "disagree": 0}, "on_each_pair's_order": {"agree": 15, "disagree": 0}, "mean_difference": 0.0167, "mean_absolute_difference_as_percent_of_the_mean_size": 2.0, "mean_absolute_difference_in_changes_between_members_as_percent_of_their_mean_size": 3.0}, "PBEsol against r²SCAN": {"on_each_member's_sign": {"agree": 6, "disagree": 0}, "on_each_pair's_order": {"agree": 15, "disagree": 0}, "mean_difference": 0.168, "mean_absolute_difference_as_percent_of_the_mean_size": 13.4, "mean_absolute_difference_in_changes_between_members_as_percent_of_their_mean_size": 13.8}, "RPBE against r²SCAN": {"on_each_member's_sign": {"agree": 6, "disagree": 0}, "on_each_pair's_order": {"agree": 15, "disagree": 0}, "mean_difference": 0.0217, "mean_absolute_difference_as_percent_of_the_mean_size": 2.9, "mean_absolute_difference_in_changes_between_members_as_percent_of_their_mean_size": 3.4}}}]}